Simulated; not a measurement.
{"property": "structure and energy of a dislocation's core", "host": "BAs", "host_structure": "zinc-blende", "dislocation": "Lomer edge dislocation", "burgers_vector": "1/2⟨110⟩, 3.38 Å long", "line": "⟨110⟩", "glide_plane": "{001}", "form": "5/7 ring (rings as seen along the line)", "series": "The Lomer edge dislocation by host and by form, and the dislocations of BAs.", "cell": "A periodic cell of 280 atoms, 6.8 Å long along the line, has two straight dislocations of opposite sign. Each lies 16 Å from the nearest other, and the cell was strained to cancel its mean stress, except along the line. The two cores are chemically unlike, and can carry opposite charges, which shifts each one's electrostatic potential.", "method": "Plane-wave PAW DFT, at 0 K, with no vibrations or spin–orbit coupling. Every run has a cutoff of 330 eV (the middle of its fade, and below the program's default for many elements), with the DFT code's larger frozen core for As, and Gaussian smearing of 0.01 eV. r²SCAN relaxed the structures, at its own lattice. The values in HSE06 and a dielectric-dependent r²SCAN hybrid (10.7% exact exchange, which is 1/ε∞ in r²SCAN) are single points on those. Each supercell's energy follows the DFT code's search for lower electronic states, magnetic ones included. Forces are under 0.005 eV/Å on a 1×1×2 k-mesh that is shifted by a quarter step. The final energies and bands are on Γ-centred meshes, of 1×1×6 in r²SCAN, and 1×1×4 in HSE06 and the dielectric-dependent r²SCAN hybrid.", "search": "Classical potentials, fitted to other crystals of this sort or to this one, relaxed 2848 starts from elasticity, some after heating. DFT relaxed 3 of their low or well-known forms. The learned potential PET-MAD then relaxed 320 random leaps from the lowest, and DFT relaxed 1 of its other forms. Any that then split widely, glided or reacted with its partner is left out, though it may be lower. Only neutral, stoichiometric cells of this period were tried.", "definition": "Energies are for each Å of one dislocation, as the mean of the two. The excess is over the same atoms in the perfect crystal, and depends on this cell. The core's energy is that less the array's anisotropic elastic energy, such that a lone dipole of width d along x has 2 E_core + 2 K ln(d/b). So it depends on the choice of b as the core's radius. The excess volume is the cell's over the crystal's for the same atoms, at the crystal's length along the line. Forms are compared by the core's energy, with r²SCAN's elastic energies in every method.", "known_errors": "This kind of calculation missed its check against measurements. Only 4 of 11 HSE06 level depths were within a factor of 1.5 (median error 61%), and those of partials in CdTe, ZnSe and GaN, which charge each other in these cells, were 680–850% too deep. r²SCAN matched 9 of 11 imaged forms, no better than guessing, missing AlN's edge and GaN's mixed core. Two spacings in CdTe were 1% and 11% too wide. Energies and bond lengths are unchecked. For the lowest forms of 12 partials and Lomer dislocations, a cell with 1.8 times the atoms changed the core's energy by 0.005 eV/Å (2%) on average, and the array's HSE06 gap by 0.05 eV (5%). Split and metallic cores can change several times as much. In 19 random cases, twice as many leaps from another seed found a lower form twice, by up to 0.015 eV/Å (4%), and once missed the first search's, by 0.07 eV/Å (12%). In 58 tests of r²SCAN, PBEsol and RPBE on small cells, these settings gave forces within 0.5% of those at 600 eV with the default cores.", "doubts": ["Some of these results are doubtful; see the notes after them."], "excess_energy_eV_per_ang": {"r²SCAN": 1.731, "HSE06": 1.769, "dielectric-dependent r²SCAN hybrid": 1.782}, "in_r²SCAN": {"core_energy_eV_per_ang": 0.309, "elastic_energy_eV_per_ang": 1.422, "prefactor_K_eV_per_ang": 0.94, "excess_volume_ang3_per_ang": 3.7, "crystal": {"lattice_ang": {"a": 4.785}, "stiffness_GPa": {"C11": 289, "C12": 66, "C44": 157}}}, "forms": {"energy_over_r²SCAN's_lowest_form_eV_per_ang": {"5/7 ring (rings as seen along the line)": {"r²SCAN": 0.0, "HSE06": 0.0, "dielectric-dependent r²SCAN hybrid": 0.0}, "first core: a bonding that a classical potential proposed, split or spread over 5 Å; second core: a bonding that a classical potential proposed, split or spread over 6 Å": {"r²SCAN": 0.286, "HSE06": 0.306, "dielectric-dependent r²SCAN hybrid": 0.307}}, "caution": "Some of these results are doubtful; see the notes after them.", "notes_on_the_results": {"caution": ["The forms' two cores ended from 17 to 22 Å apart along x. The elastic term makes up for that only roughly: one 60° core of Si differed by 0.06 eV/Å (18%) between 17 and 21 Å."]}}, "Kohn_Sham_levels": {"about": "In eV above the perfect crystal's valence edge, as the potential at the atoms farthest from the cores places it, and at the mesh's k-points. Each lowest_empty_level includes any fall that r²SCAN finds on a mesh with 3×3 points across the line, which catches valleys away from Γ. They include the shifts from the array's strain. Where has_gap is false, bands overlap or are partly filled. bands has up to four filled and four empty ones that reach into the gap (in a magnetic cell each is one spin's), each as its lowest and highest level, its filling, and at its end nearest mid-gap its shares within 2.3 bonds of the As core and the B core (where an even spread gives 0.12).", "r²SCAN": {"crystal's_gap": 1.4, "highest_filled_level": 0.23, "lowest_empty_level": 0.88, "has_gap": true}, "HSE06": {"crystal's_gap": 1.84, "highest_filled_level": 0.27, "lowest_empty_level": 1.3, "has_gap": true, "bands": [[-0.78, 0.15, 1.0, 0.02, 0.28], [-0.36, 0.24, 1.0, 0.01, 0.27], [-0.36, 0.27, 1.0, 0.0, 0.81], [1.3, 2.01, 0.0, 0.67, 0.0], [1.49, 2.01, 0.0, 0.39, 0.01], [1.54, 2.08, 0.0, 0.32, 0.02], [1.61, 2.08, 0.0, 0.48, 0.0]]}, "dielectric-dependent r²SCAN hybrid": {"crystal's_gap": 1.9, "highest_filled_level": 0.24, "lowest_empty_level": 1.36, "has_gap": true}}, "structure_in_r²SCAN": {"about": "z is along the line, and y normal to {001}. The atoms nearest to a core are given as element, x, y and z in Å from its middle, and Löwdin charge in e (less the cell's mean). Atoms count as bonded within 1.2 times the crystal's bond, and like ones that share no unlike neighbour within 1.22 times their covalent radii's sum and 1.4 bonds (1.5 if both lack a neighbour). A core is named after the element of most of its oddly bonded atoms.", "cell_ang": [[16.89, -17.0, -1.69], [16.89, 17.0, 1.69], [0.0, 0.0, 6.77]], "As core": {"period_ang": 3.38, "in_6.77_ang_of_line": {"rings_of_3_4_5_or_7_atoms": {"5": 4, "7": 4}, "atoms_without_their_four_usual_neighbours": {"As bonded to 1 As and 3 B": 4}}, "shortest_and_longest_bonds_ang": {"B–As": [1.98, 2.36], "As–As": [2.47, 2.47]}, "least_and_greatest_bond_angle_deg": [94, 126], "least_and_greatest_Voronoi_volume_percent_over_the_crystal's": [-11.4, 28.5], "atoms": ["B 0.00 -1.73 5.08 -0.46", "B 0.00 -1.73 1.69 -0.46", "As -2.07 -0.60 5.08 0.50", "As -2.07 -0.60 1.69 0.50", "As 2.08 -0.60 1.69 0.50", "As 2.08 -0.60 5.08 0.50", "B -2.41 0.57 3.38 -0.54", "B -2.41 0.57 0.00 -0.54", "B 2.42 0.57 3.38 -0.54", "B 2.42 0.57 0.00 -0.54", "As -1.23 2.18 3.38 0.51", "As -1.23 2.18 0.00 0.51", "As 1.24 2.18 0.00 0.51", "As 1.24 2.18 3.38 0.51", "As 0.00 -3.00 3.38 0.52", "As 0.00 -3.00 0.00 0.52", "B -1.50 3.29 1.69 -0.64", "B -1.50 3.29 5.08 -0.64", "B 1.51 3.29 5.08 -0.64", "B 1.51 3.29 1.69 -0.64"]}, "B core": {"period_ang": 3.38, "in_6.77_ang_of_line": {"rings_of_3_4_5_or_7_atoms": {"5": 4, "7": 4}, "atoms_without_their_four_usual_neighbours": {"B bonded to 3 As and 1 B": 4}}, "shortest_and_longest_bonds_ang": {"B–As": [1.97, 2.32], "B–B": [1.78, 1.78]}, "least_and_greatest_bond_angle_deg": [94, 132], "least_and_greatest_Voronoi_volume_percent_over_the_crystal's": [-13.5, 24.4], "atoms": ["B 0.89 -0.68 3.38 -0.51", "B 0.89 -0.68 6.77 -0.51", "B -0.89 -0.68 3.38 -0.51", "B -0.89 -0.68 6.77 -0.51", "As 1.44 -1.76 1.69 0.61", "As 1.44 -1.76 5.07 0.61", "As -1.44 -1.76 1.69 0.61", "As -1.44 -1.76 5.07 0.61", "As 2.25 0.84 3.38 0.56", "As 2.25 0.84 6.77 0.56", "As -2.26 0.84 3.38 0.56", "As -2.26 0.84 6.77 0.56", "B 2.03 2.05 1.69 -0.52", "B 2.03 2.05 5.07 -0.52", "B -2.03 2.05 1.69 -0.52", "B -2.03 2.05 5.07 -0.52", "B 0.00 -3.10 1.69 -0.66", "B 0.00 -3.10 5.07 -0.66", "As 0.00 3.17 1.69 0.45", "As 0.00 3.17 5.07 0.45"]}}, "notes_on_the_results": {"doubts": ["So whatever happens over about 5 Å from a core may owe more to the cell than to a lone dislocation."]}, "run_times": ["r²SCAN relaxations of a clean dipole's atoms and cell, in the DFT code, 4 runs (280 atoms): 425 to 2,802 s each on 8 vCPUs (AMD EPYC).", "r²SCAN band edges of a clean dipole, in the DFT code, 2 runs (280 atoms): 30 to 35 s each on 16 vCPUs (AMD EPYC).", "r²SCAN band edges of a clean dipole, in the DFT code (280 atoms): 16 s on one H200.", "r²SCAN single point of a clean dipole, with a search for lower electronic states, in the DFT code (280 atoms): 142 s on 16 vCPUs (AMD EPYC).", "HSE06 single point of a clean dipole, with a search for lower electronic states, in the DFT code (280 atoms): 24 s on one H100.", "dielectric-dependent r²SCAN hybrid single point of a clean dipole, with a search for lower electronic states, in the DFT code (280 atoms): 26 s on one H200.", "a search for other forms of the cores, with the learned potential PET-MAD, 2 runs (280 atoms): 460 to 522 s each on 16 vCPUs (AMD EPYC).", "r²SCAN single point of the perfect supercell, with a search for lower electronic states, in the DFT code (280 atoms): 100 s on 16 vCPUs (AMD EPYC).", "HSE06 single point of the perfect supercell, with a search for lower electronic states, in the DFT code (280 atoms): 22 s on one H200.", "dielectric-dependent r²SCAN hybrid single point of the perfect supercell, with a search for lower electronic states, in the DFT code (280 atoms): 28 s on one H200."]}